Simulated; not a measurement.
{"title": "Ordered monolayers of R–NH₂ (R = butyl) on bare β-Ga₂O₃(010)", "method": "Plane-wave PAW DFT in VASP 6.6.1, at 0 K with no vibrations. rev-vdW-DF2 relaxed the structures, and r²SCAN+rVV10, optB88-vdW and BEEF-vdW are single points on those. The three vdW-DFs use VASP's recommended PAW datasets at 500 eV, and r²SCAN+rVV10 harder ones at 600 eV. The single points have real-space projectors, a dipole correction and on a metal a finer mesh of k-points than the relaxations. Smearing is Gaussian, of 0.15 eV on a metal and otherwise 0.03, and energies are extrapolated to none. At each density, rigid molecules with extended chains were packed from random starts, the learned potential PET-MAD-S with D3 relaxed and varied the best of those, and DFT relaxed the lowest few. The free molecule is the lowest of up to four conformers, with its chain extended. A second search on the potential began from the lowest arrangements of the heads and their protons that it had found with ethyl tails. Where a layer seemed to lie too high it had a further start, which was built from a like layer with another tail or on a like face, or came from a longer search on the potential.", "known_errors": "This kind of calculation missed our marks against measured monolayers, each of which was compared at its measured density, or else at the one with the lowest energy per molecule. For 33 layers the change of work function was off by 0.5 to 0.6 eV (69 to 87%, by the functional), mostly too negative, which is about as poor as guessing one value. Only 8 of those were measured from a clean face, and there rev-vdW-DF2 was off by 0.4 eV (56%). The tilts of 22 were off by 23° (109%), mostly too large. The thicknesses of 13 were off by 18%, and the densities of 18 by 19%, both mostly too small. The energies are unchecked. A second, harder search of 55 random layers found a packing over 0.1 eV lower for 3 of them, by up to 0.3 eV (16%). It moved their changes of work function, which depend strongly on the packing, by about 0.14 eV (12%) on average, and by up to 1.6 eV. Finer k-points moved 16 layers' energies by at most 0.02 eV (0.3% on average). The layer is a perfect crystal with at most three molecules in its cell, on a flat face. So small a cell can space the heads unevenly, which overstates a layer's crowding. A real layer has disordered chains, domains and pinholes, and may rebuild the face, as thiolates do on Cu, Ag and Au by binding adatoms. The search started from the stated form of the head, with acidic protons free to move, so another form may be lower. No barrier to forming the layer, or to its falling apart, was calculated. The energies leave out the entropy that a gas loses on binding, and any solvent, so they don't by themselves say which density forms. ", "face": {"name": "bare β-Ga₂O₃(010)", "made": "The slab was cut from the bulk crystal, with 6 planes, of which the lowest 2 are held. Its back is bare and relaxed. It keeps the lattice constants of r²SCAN+rVV10, and was relaxed again in each layer's own cell.", "known_error": "The values are for the face as it was prepared, unless a doubt says otherwise. "}, "molecule": {"formula": "C₄H₁₁N", "smiles": "NCCCC", "R": "butyl"}, "equation": "R–NH₂ → RNH₂*", "notation": "* marks what is on the face, and a negative energy is downhill from the clean face and the gas. A tilt is from the face's normal, and the thickness runs from the clean face's highest atom to each molecule's highest, both other than H, and is averaged over the cell's molecules. The change of work function is that of the vacuum level over the face, against that under the slab. It leaves out band bending.", "layers": [{"molecules_per_nm²": 4.37, "area_per_molecule_Å²": 22.9, "molecules_in_the_cell": 3, "k_points": "2×3", "energy_per_area_in_rev-vdW-DF2_eV_per_nm²": -8.1, "tilt_of_each_tail_degrees": [41, 53, 59], "thickness_Å": 5.2, "gauche_bonds_within_the_cell's_tails": 0, "each_molecule's_bonds_to_the_face_Å": ["N–Ga 2.00", "N–Ga 2.05", "N–Ga 2.03"], "packings_relaxed_with_the_potential": 240, "DFT's_other_packings_above_it_eV_per_molecule": [0.0, 0.05], "notes_on_the_results": {"doubts": ["One of the face's O has moved by 0.9 Å under the layer, and the values include that change of the face."]}}, {"molecules_per_nm²": 2.91, "area_per_molecule_Å²": 34.4, "molecules_in_the_cell": 2, "k_points": "2×3", "energy_per_area_in_rev-vdW-DF2_eV_per_nm²": -5.9, "tilt_of_each_tail_degrees": [53, 84], "thickness_Å": 4.0, "gauche_bonds_within_the_cell's_tails": 0, "each_molecule's_bonds_to_the_face_Å": ["N–Ga 2.01", "N–Ga 2.06"], "packings_relaxed_with_the_potential": 240, "DFT's_other_packings_above_it_eV_per_molecule": [0.02, 0.05, 0.05], "notes_on_the_results": {"doubts": ["One of the face's O has moved by 0.8 Å under the layer, and the values include that change of the face."]}}, {"molecules_per_nm²": 1.46, "area_per_molecule_Å²": 68.7, "molecules_in_the_cell": 1, "k_points": "2×3", "energy_per_area_in_rev-vdW-DF2_eV_per_nm²": -3.3, "tilt_of_each_tail_degrees": [78], "thickness_Å": 3.8, "gauche_bonds_within_the_cell's_tails": 1, "each_molecule's_bonds_to_the_face_Å": ["N–Ga 2.01"], "packings_relaxed_with_the_potential": 217, "DFT's_other_packings_above_it_eV_per_molecule": [0.03, 0.07, 0.1]}], "between_the_densities": {"molecules_per_nm²_with_the_lowest_energy_per_molecule": {"rev-vdW-DF2": 1.46, "r²SCAN+rVV10": 1.46, "optB88-vdW": 1.46, "BEEF-vdW": 1.46}, "one_density_is_within_0.05_eV_of_the_lowest_in_every_method": true, "energy_of_each_added_molecule_eV": {"from 2.91 to 4.37 per nm²": {"rev-vdW-DF2": -1.5, "r²SCAN+rVV10": -1.7, "optB88-vdW": -1.7, "BEEF-vdW": -1.1}}, "note": "An added molecule's energy is a small difference between two layers, which magnifies their errors several times."}, "structure_of_one_layer": {"molecules_per_nm²": 4.37, "cell_Å": [[2.884, 11.854, 0.0], [-5.797, 0.0, 0.0], [0.0, 0.0, 36.0]], "atoms_Å": ["Ga -2.88 7.38 1.37 held", "Ga -0.05 4.48 1.37 held", "Ga 1.46 10.06 1.40 held", "Ga -4.38 1.80 1.40 held", "O -1.26 7.88 1.00 held", "O -1.66 3.98 1.00 held", "O 1.37 8.22 1.04 held", "O -4.30 3.64 1.04 held", "O -4.34 0.07 1.01 held", "O 1.42 11.79 1.01 held", "Ga -1.46 0.98 2.49 held", "Ga -1.47 10.88 2.49 held", "Ga -2.79 4.06 2.47 held", "Ga -0.13 7.80 2.47 held", "O 0.07 2.01 2.72 held", "O -2.99 9.85 2.72 held", "O -2.98 2.07 2.68 held", "O 0.05 9.79 2.68 held", "O 0.10 5.85 2.57 held", "O -3.03 6.01 2.57 held", "Ga -2.95 6.94 4.22", "Ga -0.04 4.96 4.24", "Ga 1.53 9.94 4.21", "Ga -4.47 1.91 4.31", "O -1.32 7.78 4.11", "O -1.66 4.10 4.11", "O 1.27 7.97 4.16", "O -4.29 3.89 4.20", "O -4.29 -0.01 4.11", "O -1.49 0.00 4.12", "Ga -1.51 1.02 5.67", "Ga -1.46 10.91 5.68", "Ga -2.84 4.01 5.65", "Ga -0.20 7.84 5.70", "O 0.18 1.72 5.88", "O -3.03 9.89 5.68", "O -3.02 2.06 5.64", "O 0.10 9.80 5.71", "O -0.02 5.94 5.81", "O -3.00 5.96 5.77", "Ga -2.93 6.91 7.37", "Ga -0.03 4.92 7.40", "Ga 1.56 9.96 7.15", "Ga -4.74 1.76 7.63", "O -1.48 8.12 7.25", "O -1.60 3.92 7.15", "O 1.23 7.98 7.29", "O -4.36 3.78 7.27", "O -1.48 11.51 7.44", "O -1.67 -0.03 7.21", "Ga -1.76 0.95 8.79", "Ga -1.65 9.83 8.32", "Ga -2.85 3.98 8.57", "Ga 0.27 7.65 8.96", "O -0.20 1.84 9.01", "O -3.39 9.81 8.83", "O -3.22 2.07 8.80", "O -0.45 9.27 9.55", "O -0.29 5.93 8.91", "O -3.19 5.82 8.80", "N -7.67 -0.36 10.29", "C -7.66 0.12 11.69", "C -9.07 0.22 12.27", "C -9.03 0.60 13.76", "C -10.38 0.47 14.46", "H -8.40 -1.10 10.15", "H -6.81 -0.91 10.04", "H -7.14 1.09 11.73", "H -7.07 -0.58 12.31", "H -9.67 0.95 11.69", "H -9.57 -0.76 12.15", "H -8.65 1.63 13.87", "H -8.29 -0.04 14.28", "H -11.15 1.07 13.95", "H -10.72 -0.58 14.46", "H -10.33 0.81 15.50", "N -1.64 4.00 10.22", "C -2.30 4.04 11.53", "C -1.39 4.52 12.66", "C -0.13 3.68 12.86", "C 0.69 4.14 14.06", "H -0.96 3.21 10.10", "H -1.11 4.89 10.00", "H -2.70 3.03 11.75", "H -3.17 4.71 11.45", "H -1.10 5.57 12.45", "H -1.97 4.55 13.60", "H 0.48 3.69 11.94", "H -0.44 2.62 13.01", "H 1.01 5.19 13.94", "H 0.11 4.08 14.99", "H 1.60 3.53 14.19", "N 1.67 7.66 10.44", "C 1.16 7.77 11.81", "C 2.22 7.63 12.90", "C 3.36 8.65 12.82", "C 4.32 8.53 14.00", "H 2.21 6.79 10.20", "H 2.22 8.48 10.15", "H 0.38 6.99 11.95", "H 0.64 8.74 11.90", "H 1.72 7.72 13.88", "H 2.65 6.61 12.86", "H 2.93 9.67 12.79", "H 3.91 8.53 11.86", "H 3.80 8.70 14.95", "H 4.76 7.52 14.04", "H 5.15 9.25 13.93"]}, "run_times": ["rev-vdW-DF2 relaxation of a molecule in VASP, with the learned potential PET-MAD-S choosing the steps, 2 runs (16 atoms): 189 to 276 s each on 32 vCPUs (AMD EPYC).", "single points of a molecule in VASP, in rev-vdW-DF2, optB88-vdW, BEEF-vdW (16 atoms): 224 s on 32 vCPUs (AMD EPYC).", "single points of a molecule in VASP, in r²SCAN+rVV10 (16 atoms): 197 s on 32 vCPUs (Intel Xeon).", "search over packings with the learned potential PET-MAD-S and D3, 13 runs (80 to 108 atoms): 348 to 646 s each on 32 vCPUs (AMD EPYC, Intel Xeon).", "rev-vdW-DF2 relaxation in VASP, with the learned potential PET-MAD-S choosing the steps, 15 runs (60 to 108 atoms): 472 to 1,305 s each on 32 vCPUs (AMD EPYC, Intel Xeon).", "single points in VASP, in rev-vdW-DF2, optB88-vdW, BEEF-vdW, 4 runs (60 to 108 atoms): 710 to 1,223 s each on 32 vCPUs (AMD EPYC).", "single points in VASP, in r²SCAN+rVV10, 4 runs (60 to 108 atoms): 2,019 to 4,176 s each on 32 vCPUs (AMD EPYC, Intel Xeon).", "single points in VASP, in rev-vdW-DF2, with spin, 3 runs (76 to 108 atoms): 690 to 837 s each on 32 vCPUs (AMD EPYC).", "search over packings with the learned potential PET-MAD-S and D3, 6 runs (70 to 76 atoms): 253 to 876 s each on 16 vCPUs (AMD EPYC, Intel Xeon)."]}